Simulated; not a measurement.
{"material": "amorphous Si₇₀Mg₃₀ oxide", "family": "silicate, aluminate and oxynitride glasses", "design": {"Al": 0, "Mg": 30, "Sr": 0, "La": 0, "Y": 0, "Sc": 0, "Ta": 0, "Ti": 0, "nitrogen": 0}, "nominal_atomic_percent": {"Si": 25.93, "Mg": 11.11, "O": 62.96}, "method": "One small cell of this glass, which a learned potential quenched from the melt. r²SCAN in the DFT code relaxed the atoms without spin, in a cell whose volume the potential had set, and HSE06 was run on the result. A gap lies between a cell's highest filled and lowest empty levels at Γ, so tail and defect states count. The formation energy is from the elements' crystals and O₂ and N₂ molecules, with no correction. The quench is many orders of magnitude faster than any real melt's, and the glass has no hydrogen or pores, so a deposited film may be denser or lighter. This composition may crystallise or unmix when it is really melted.", "check_against_measurements": "None of these values has been checked against measurements.", "atoms_in_the_cell": {"Mg": 9, "O": 51, "Si": 21}, "shows_crystalline_order": false, "formation_energy_ev_per_atom": -2.919, "r2scan_gap_ev": 4.583, "hse06_gap_ev": 5.695, "relaxation": {"converged": true, "steps": 6, "energy_change_ev": -0.048, "largest_force_left_ev_per_angstrom": 0.039}, "structure_from_the_learned_potential": {"cubic_cell_side_angstrom": 10.405, "positions_angstrom": {"Mg": [[3.456, 2.502, 0.359], [8.8, 10.277, 9.102], [1.479, 1.005, 6.144], [8.398, 0.161, 5.647], [4.483, 8.09, 3.553], [8.656, 0.387, 2.071], [3.493, 6.557, 5.958], [3.762, 9.606, 6.253], [0.769, 1.241, 0.28]], "O": [[1.823, 9.756, 7.146], [3.991, 6.618, 9.749], [0.969, 5.02, 8.427], [9.886, 1.38, 5.596], [3.526, 1.296, 6.471], [7.86, 7.668, 5.479], [5.5, 8.664, 9.919], [5.193, 6.941, 4.986], [7.25, 2.999, 4.473], [5.627, 9.424, 2.175], [2.966, 9.132, 9.474], [2.306, 6.442, 1.299], [7.858, 2.299, 1.95], [9.985, 6.509, 1.4], [6.103, 4.165, 2.395], [7.564, 0.034, 3.813], [6.969, 2.914, 9.922], [2.516, 5.016, 5.191], [5.635, 0.779, 0.249], [10.347, 8.621, 5.115], [8.91, 9.32, 7.158], [7.113, 0.715, 8.36], [9.13, 4.149, 0.535], [4.734, 2.106, 8.774], [6.974, 5.238, 5.858], [3.101, 3.671, 7.594], [5.583, 3.121, 6.556], [3.86, 4.311, 0.676], [7.097, 6.385, 3.391], [0.455, 10.095, 9.461], [1.781, 2.67, 9.665], [0.922, 5.169, 3.122], [10.354, 4.047, 5.224], [2.747, 8.192, 4.898], [2.446, 1.394, 1.676], [5.583, 1.581, 3.06], [9.241, 1.572, 10.291], [1.67, 0.016, 4.097], [9.232, 6.26, 9.353], [5.0, 9.778, 4.592], [1.08, 7.96, 2.92], [1.673, 2.647, 3.946], [9.867, 6.691, 6.89], [0.651, 2.673, 7.322], [7.366, 6.016, 0.858], [8.349, 3.217, 6.782], [1.057, 7.631, 8.659], [4.882, 6.466, 1.883], [4.208, 7.984, 7.471], [0.053, 1.011, 2.284], [7.78, 9.689, 0.61]], "Si": [[8.329, 2.769, 0.401], [1.532, 9.207, 8.648], [6.197, 1.583, 9.321], [4.188, 8.094, 9.098], [1.482, 1.305, 2.975], [3.728, 5.867, 0.758], [6.361, 5.746, 2.103], [6.163, 9.664, 0.594], [9.266, 8.042, 6.23], [9.841, 2.872, 6.201], [1.371, 4.249, 4.397], [1.64, 3.544, 8.333], [8.924, 5.759, 0.448], [0.981, 6.494, 2.207], [4.223, 2.517, 7.253], [0.099, 6.389, 8.353], [6.995, 3.644, 5.952], [6.76, 6.581, 4.981], [6.665, 2.788, 2.984], [1.345, 8.777, 4.292], [5.958, 0.035, 3.5]]}}, "structure_relaxed_by_dft": {"cubic_cell_side_angstrom": 10.405, "positions_angstrom": {"Mg": [[3.444, 2.496, 0.372], [8.782, 10.279, 9.101], [1.492, 1.008, 6.15], [8.442, 0.132, 5.609], [4.487, 8.111, 3.574], [8.658, 0.37, 2.061], [3.517, 6.566, 5.959], [3.757, 9.62, 6.271], [0.753, 1.227, 0.283]], "O": [[1.82, 9.755, 7.148], [3.968, 6.625, 9.734], [0.968, 5.013, 8.433], [9.899, 1.386, 5.591], [3.533, 1.303, 6.471], [7.879, 7.663, 5.454], [5.482, 8.681, 9.922], [5.216, 6.949, 4.977], [7.244, 3.004, 4.476], [5.604, 9.436, 2.184], [2.947, 9.151, 9.479], [2.315, 6.432, 1.292], [7.849, 2.292, 1.957], [9.995, 6.504, 1.39], [6.116, 4.17, 2.381], [7.55, 0.034, 3.809], [6.968, 2.914, 9.925], [2.514, 5.033, 5.202], [5.619, 0.797, 0.259], [10.369, 8.605, 5.119], [8.926, 9.306, 7.132], [7.101, 0.713, 8.378], [9.127, 4.15, 0.534], [4.728, 2.096, 8.771], [6.98, 5.242, 5.856], [3.101, 3.666, 7.604], [5.587, 3.118, 6.554], [3.867, 4.309, 0.651], [7.115, 6.368, 3.38], [0.427, 10.09, 9.447], [1.774, 2.663, 9.674], [0.938, 5.164, 3.119], [10.362, 4.065, 5.24], [2.77, 8.191, 4.88], [2.433, 1.389, 1.681], [5.57, 1.593, 3.074], [9.223, 1.558, 10.317], [1.68, 0.011, 4.108], [9.227, 6.266, 9.349], [5.006, 9.792, 4.615], [1.088, 7.958, 2.912], [1.669, 2.649, 3.956], [9.87, 6.67, 6.886], [0.653, 2.666, 7.322], [7.37, 6.033, 0.849], [8.347, 3.202, 6.773], [1.052, 7.631, 8.66], [4.895, 6.466, 1.869], [4.196, 8.004, 7.481], [0.049, 0.986, 2.307], [7.758, 9.695, 0.611]], "Si": [[8.316, 2.765, 0.406], [1.519, 9.211, 8.649], [6.191, 1.59, 9.325], [4.165, 8.111, 9.104], [1.477, 1.308, 2.982], [3.733, 5.86, 0.739], [6.37, 5.748, 2.093], [6.147, 9.682, 0.597], [9.28, 8.021, 6.226], [9.846, 2.878, 6.197], [1.377, 4.26, 4.407], [1.641, 3.536, 8.338], [8.924, 5.757, 0.444], [0.989, 6.486, 2.202], [4.221, 2.52, 7.258], [0.101, 6.382, 8.354], [6.998, 3.645, 5.954], [6.777, 6.574, 4.965], [6.663, 2.788, 2.983], [1.362, 8.769, 4.289], [5.942, 0.048, 3.508]]}}, "run_times": ["a learned potential's quench at 7 K/ps in LAMMPS, 4 melts to a run, 4 runs (400 to 402 atoms): 4,829 to 4,918 s each on 4 vCPUs (AMD EPYC).", "a learned potential's quench of 6 small cells in LAMMPS (81 atoms): 267 s on 4 vCPUs (Intel Xeon).", "r²SCAN relaxation, 6 runs (81 atoms): 34 to 247 s each on 16 vCPUs (Intel Xeon).", "r²SCAN single point, 6 runs (81 atoms): 13 to 62 s each on 16 vCPUs (Intel Xeon).", "HSE06 single point, 6 runs (81 atoms): 64 to 153 s each on 16 vCPUs (Intel Xeon)."]}